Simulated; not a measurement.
{"property": "ideal shear strength", "host": "Si2N2O", "host_structure": "sinoite", "load": "shear on (1 0 0) along [0 0 1]", "series": ["Ideal strengths of sinoite Si2N2O", "The ideal strength of sinoite crystals in shear on (1 0 0) along [0 0 1]"], "definition": "The crystal's (1 0 0) planes, whose normal is z, are sheared evenly towards [0 0 1], which is x, with its atoms and the other five stresses relaxed. The ideal strength is the first peak of the true stress against the engineering strain, along a path that keeps the cell's periodicity and the symmetry that the load leaves. It is an upper bound for a crystal with no defects, and real ones usually fail far below it.", "method": "r²SCAN, PBEsol and RPBE each relaxed the crystal and followed its own path, in VASP 6.6.1 (a patched build), in a cell of 10 atoms with 192 k-points and Gaussian smearing of 0.07 eV. All values are from plane waves to 600 eV and the PAW datasets Si, N_GW_new and O_GW_new. Stresses were corrected for the basis's Pulay stress. An optimiser of ours relaxed whatever the load's symmetry leaves free, until what was left should change the stress by about 1% or 0.02 GPa, though a point, even the peak, can be some 6% high where the crystal is about to give way. The highest point was then nudged, within that symmetry, and relaxed again more tightly. A fall of under 2% or 0.03 GPa isn't counted as a peak. The peak is the highest calculated point, so its strain can be off by half a step, and its stress can be about 2% low. HSE06 is a single point at r²SCAN's peak, on 32 k-points. Its stress is the slope of its energy along that path, with r²SCAN's change to the finer mesh added, so it only estimates its own peak. The runs had no spin. r²SCAN's path was tested near its highest stress, and further back if it was unstable there. The test took the phonons by finite displacements (Phonopy), at the 2 wavevectors of a supercell of 20 atoms with 32 k-points, and long waves in every direction from the elastic constants under that stress. It misses instabilities at other wavevectors, and any that has healed by that strain. Wavevectors are in the conventional cell's reciprocal vectors. Gaps are those on the k-mesh. There is no spin–orbit coupling, zero-point motion or temperature.", "known_errors": "On the cases calculated so far, the main method missed its check against published measurements, most of them taken from abstracts or at second hand: a crystal's lowest limit in shear differed from the stress at an indenter's first pop-in by 38% (1.9 GPa) at the median of 22 crystals, and was the higher in 12, and the order was right in 83% of the pairs whose measurements differ by over 30%. In a sample of cases, a finer k-mesh with less smearing moved most peaks by under 1%, but several metals' by up to 7%. Where a curve pauses, the mesh can also decide whether that pause counts as the first peak, and so change the value severalfold. Single points in a second code, our DFT code, on the same structures gave most peak stresses within 2%, and all over 1 GPa within 6%. Where PBEsol's peak was estimated in the same way as HSE06's, as a test, it missed that functional's own by 1% at the median, but by over 10% in a few cases.", "peak_stress_GPa": {"r2SCAN": 19.2, "PBEsol": 16.0, "RPBE": 17.7, "HSE06": 19.0}, "agreement": "The methods span 3.2 GPa, or 18% of their mean size.", "strain_at_the_peak_percent": {"r2SCAN": 33.2, "PBEsol": 30.3, "RPBE": 32.4}, "how_the_path_ends": {"r2SCAN, PBEsol and RPBE": "The stress passes through a smooth peak."}, "earlier_instability": "In r²SCAN no tested phonon or long wave is clearly unstable at a strain of 31.5%, where the stress is 100% of its highest.", "peak_stress_over_modulus_under_this_load_r2SCAN": 0.298, "unstrained_crystal": {"space_group": "Cmc2_1 (36)", "conventional_cell_to_which_the_indices_refer": {"r2SCAN": {"a_ang": 8.882, "b_ang": 5.498, "c_ang": 4.854}, "PBEsol": {"a_ang": 8.926, "b_ang": 5.519, "c_ang": 4.867}, "RPBE": {"a_ang": 9.003, "b_ang": 5.574, "c_ang": 4.921}}, "modulus_under_this_load_from_the_elastic_constants_r2SCAN_GPa": 64, "the_same_from_a_parabola_through_the_path's_first_three_points_r2SCAN_GPa": 64, "structure_r2SCAN": {"cell_ang": [[0.0, 2.749, 4.441], [0.0, -2.749, 4.441], [4.854, 0.0, 0.0]], "atoms_ang": ["Si 1.367 -0.829 1.570", "Si 3.794 0.829 7.312", "Si 3.794 0.829 1.570", "Si 1.367 -0.829 7.312", "N 3.041 -0.683 1.937", "N 0.614 0.683 6.945", "N 0.614 0.683 1.937", "N 3.041 -0.683 6.945", "O 1.114 1.585 4.441", "O 3.541 -1.585 4.441"]}}, "path_r2SCAN": {"columns": ["strain_percent", "stress_GPa", "energy_meV_per_atom", "volume_change_percent", "strain_along_z_percent", "the_Si–O_bond_that_stretches_most_ang", "gap_eV"], "rows": ["0.0 | 0.0 | 0.0 | 0.0 | 0.0 | 1.625 | 5.64", "1.4 | 0.9 | 0.5 | 0.0 | 0.0 | 1.625 | 5.64", "3.5 | 2.25 | 2.9 | 0.0 | 0.0 | 1.626 | 5.63", "7.0 | 4.51 | 11.7 | -0.2 | -0.2 | 1.629 | 5.57", "10.5 | 6.78 | 26.3 | -0.4 | -0.4 | 1.632 | 5.48", "14.0 | 9.08 | 46.9 | -0.6 | -0.6 | 1.637 | 5.34", "17.5 | 11.4 | 73.6 | -1.0 | -0.9 | 1.643 | 5.17", "21.0 | 13.7 | 106.4 | -1.2 | -1.3 | 1.65 | 4.94", "24.5 | 15.9 | 145.2 | -1.5 | -1.9 | 1.659 | 4.69", "28.0 | 17.9 | 189.7 | -1.8 | -2.5 | 1.67 | 4.4", "31.5 | 19.1 | 238.6 | -2.2 | -3.4 | 1.686 | 4.14", "32.4 | 19.2 | 252.1 | -2.4 | -3.7 | 1.692 | 4.09", "33.2 | 19.2 | 263.8 | -2.6 | -4.0 | 1.697 | 4.04", "34.1 | 18.6 | 275.9 | -2.9 | -4.5 | 1.706 | 4.02", "35.0 | 16.3 | 287.0 | -3.6 | -5.4 | 1.721 | 4.04"]}, "tests_of_stability_r2SCAN": {"columns": ["strain_percent", "lowest_phonon", "stiffness_of_the_softest_long_wave_GPa"], "rows": ["31.5 | 4.13 THz at Γ | 7.7"]}, "path_PBEsol_strain_percent_and_stress_GPa": "0.0 0.0; 1.4 0.8; 3.5 2.01; 7.0 4.02; 10.5 6.06; 14.0 8.08; 17.5 10.1; 21.0 12.1; 24.5 14.0; 28.0 15.5; 30.3 16.0; 31.5 16.0; 32.4 15.6; 33.2 14.5; 35.0 -3.3", "path_RPBE_strain_percent_and_stress_GPa": "0.0 0.0; 1.4 0.85; 3.5 2.12; 7.0 4.23; 10.5 6.36; 14.0 8.49; 17.5 10.6; 21.0 12.7; 24.5 14.7; 28.0 16.5; 31.5 17.6; 32.4 17.7; 33.2 17.6; 34.1 17.1; 35.0 15.4", "at_the_highest_stress_r2SCAN": {"space_group": "Cc (9)", "stresses_xx_yy_zz_yz_xz_xy_GPa_tension_positive": [0.04, 0.03, 0.05, 0.0, 19.2, 0.0], "bonds_in_the_cell_with_their_lengths_unstrained_and_here_ang": ["2 Si–O: 1.63 to 1.70", "2 Si–N: 1.72 to 1.76", "2 Si–N: 1.72 to 1.75", "2 Si–O: 1.63 to 1.65", "2 Si–N: 1.73 to 1.74", "2 Si–N: 1.73 to 1.71", "4 Si–N: 1.72 to 1.70"], "structure": {"cell_ang": [[1.477, 2.821, 4.263], [1.477, -2.821, 4.263], [4.799, 0.0, 0.0]], "atoms_ang": ["Si 2.009 -0.772 1.479", "Si 6.080 0.787 6.988", "Si 4.408 0.772 1.479", "Si 3.680 -0.787 6.988", "N 3.690 -0.723 2.014", "N 2.898 0.644 6.488", "N 1.291 0.723 2.014", "N 5.297 -0.644 6.488", "O 2.525 1.954 4.346", "O 4.925 -1.954 4.346"]}}, "gaps_there_on_HSE06's_mesh_eV": {"HSE06": 5.08, "r2SCAN": 4.06}, "run_times": ["r²SCAN relaxation of the crystal, in VASP (10 atoms): 195 s on 32 vCPUs (AMD EPYC).", "r²SCAN relaxations along the path, in VASP, 2 runs (10 atoms): 213 to 1,234 s each on 32 vCPUs (AMD EPYC).", "HSE06 single point at the peak, in VASP (10 atoms): 201 s on 32 vCPUs (AMD EPYC).", "r²SCAN single point at the peak, in VASP (10 atoms): 21 s on 32 vCPUs (Intel Xeon).", "r²SCAN phonons and stiffness of the unstrained crystal, in VASP (20 atoms): 1,104 s on 32 vCPUs (AMD EPYC).", "r²SCAN phonons and stiffness of the strained crystal, in VASP (20 atoms): 2,114 s on 32 vCPUs (AMD EPYC).", "PBEsol relaxation of the crystal, in VASP (10 atoms): 74 s on 32 vCPUs (AMD EPYC).", "PBEsol relaxations along the path, in VASP (10 atoms): 916 s on 32 vCPUs (AMD EPYC).", "RPBE relaxation of the crystal, in VASP (10 atoms): 69 s on 32 vCPUs (AMD EPYC).", "RPBE relaxations along the path, in VASP (10 atoms): 688 s on 32 vCPUs (AMD EPYC)."]}